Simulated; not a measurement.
{"material": "Fm-3m CaF₂(110) on F-43m TbNiSb(110)", "family": "junctions of semiconductors and insulators", "design": {"substrate": "TbNiSb", "film": "CaF2", "fit": 1}, "method": "One abrupt interface between two stoichiometric slabs in vacuum, at 0 K, with the film strained to the substrate. Indices are on the axes of each space group's standard setting. Each crystal was relaxed beforehand in r²SCAN+rVV10 in VASP. The learned potential PET-MAD ranked its faces and endings, and with D3 chose the arrangement, and but for magnetic metals and some other magnets set the film's thinning and inner displacements and each slab's far face, which DFT holds as they are. r²SCAN+rVV10 in our DFT code (PAW, 480 eV, dipole correction) relaxed up to 6 Å on each side of the interface, and the same atoms of each slab alone, for up to three pairs of endings. The values are those of the pair with the highest work of separation less the cost of its two cuts, which is the potential's less what the bare slabs gain in DFT. Band edges are those of the unstrained bulk crystals in HSE06, plus any spin–orbit shift from r²SCAN in VASP, lined up by the atoms' potentials in each slab's middle, and followed to the interface along any field there.", "check_against_measurements": {"summary": "The valence offsets were compared with published measurements on 103 pairs, whatever face was measured, and the conduction offsets on 40, many of them derived from measured gaps. They were 0.91 and 0.93 eV off (root mean square). Half of the valence offsets were within 0.38 eV, but 19 missed by over 1 eV, and the worst by 3.9 eV. Sorted afterwards, those with a face that is said to be made neutral by a partly filled plane, or with a warning of a field, did no better than predicting no change, and those with a gap of over 6 eV were about 1.2 eV off. The work and the dipole are unchecked. About a fifth of the library was added after this comparison: most of its magnets, ordered alloys and semimetals, every crystal of over 24 atoms, and those with Pr, Nd or a noble gas.", "properties": {"valence offset": {"bar": "missed, with a mean error in a change of 0.92 eV, against a bar of 0.35 and 1.76 for predicting no change", "least_change_taken_as_resolved": "0.95 eV"}, "conduction offset": {"bar": "missed, with a mean error in a change of 0.70 eV, against a bar of 0.35 and 1.42 for predicting no change", "least_change_taken_as_resolved": "0.95 eV"}}}, "known_limit": "Where our DFT code holds a lanthanide's 4f shell in the core, it uses pslibrary's PAW files with an added f projector. That projector was set by agreement with VASP, so a repeat in VASP isn't wholly independent. Our DFT code often warns that a k-mesh, which is shifted off Γ, lacks the crystal's symmetry. For 107 bulk crystals with that warning, the HSE06 gaps were within 0.1 eV of VASP's. Its effect on the slabs is untested.", "warnings": ["The 4f electrons of Tb are held in the core, as for a trivalent atom, by pslibrary's PAW files with an added f projector that was set by agreement with VASP.", "Nothing tests how far the two crystals would react in time, or whether this interface could be grown. Other faces, endings or oxygen contents can give very different values."], "caution": "Some of these results are doubtful; see the notes after them.", "substrate": {"formula": "TbNiSb", "space_group": "F-43m", "lattice_lengths_A": [6.316, 6.316, 6.316], "face": "(110)", "cells_in_the_ending": 1, "outer_planes_before_relaxing": "TbNiSb, TbNiSb at 2.2 Å", "on_the_relaxed_bare_face": "each element's outermost atom lies at a depth of 0.0 Å for Sb, 0.1 Å for Tb and 0.3 Å for Ni", "hse06_gap_eV": 0.45, "r2scan_rvv10_gap_without_spin_orbit_coupling_eV": 0.43, "spin_orbit_coupling_included": true, "bare_ionisation_energy_eV": 3.84, "bare_electron_affinity_eV": 3.4}, "film": {"formula": "CaF2", "space_group": "Fm-3m", "lattice_lengths_A": [5.427, 5.427, 5.427], "face": "(110)", "cells_in_the_ending": 1, "outer_planes_before_relaxing": "CaF₂, CaF₂ at 1.9 Å", "on_the_relaxed_bare_face": "each element's outermost atom lies at a depth of 0.0 Å for F and 0.2 Å for Ca", "note": "The lattice lengths are the unstrained crystal's, and the bare levels the strained film's.", "hse06_gap_eV": 9.49, "r2scan_rvv10_gap_without_spin_orbit_coupling_eV": 7.94, "spin_orbit_coupling_included": false, "bare_ionisation_energy_eV": 8.77, "bare_electron_affinity_eV": -0.72}, "fit": "4 cells of CaF₂(110) on 3 of TbNiSb(110), with [1-10] along [1-1-2], in 84.6 Å² and 210 atoms; the film is strained by +0.8% and +0.8% in the plane and −0.7% along its normal", "values": {"valence_offset_eV": -7.14, "conduction_offset_eV": 1.9, "work_of_separation_J_per_m2": 0.8, "shortest_distance_across_A": 2.32, "interface_dipole_eV": -2.22, "alignment": "straddling (type I), with the lower conduction edge in TbNiSb and the higher valence edge in TbNiSb"}, "standard_errors": {}, "definitions": {"valence_offset_eV": "The film's valence edge less the substrate's.", "conduction_offset_eV": "The film's conduction edge less the substrate's.", "work_of_separation_J_per_m2": "The energy to part the interface into two relaxed slabs, with the film still strained.", "shortest_distance_across_A": "The shortest distance between an atom of the substrate and one of the film.", "interface_dipole_eV": "How far joining raises the film's levels against the substrate's, from where a common vacuum level puts them."}, "search": ["the learned potential PET-MAD, with D3's dispersion, relaxed 32 placings, and has a work of separation of 1.10 J/m² for this one", "TbNiSb ends, before relaxing and in one cell of its face, in TbNiSb, TbNiSb at 2.2 Å", "CaF₂ ends, before relaxing and in one cell of its face, in CaF₂, CaF₂ at 1.9 Å", "the potential has no spin, and was given Y in place of Tb"], "other_endings": [], "bonding": "shortest distance across 2.32 Å (F–Tb, the film's atom first); contacts within 1.17 times their covalent radii and 0.7 Å of both atoms' shortest: F–Tb 5.9 per nm² at 2.32–2.53 Å, Ca–Ni 2.4 per nm² at 2.95–3.41 Å, Ca–Sb 4.7 per nm² at 3.20–3.58 Å", "structure": {"cell_A": [[4.466, 6.316, 0.0], [-8.932, 6.316, 0.0], [0.0, 0.0, 53.76]], "symbols": "Tb Ni Sb Tb Ni Sb Tb Ni Sb Tb Ni Sb Tb Ni Sb Tb Ni Sb Tb Ni Sb Tb Ni Sb Tb Ni Sb Tb Ni Sb Tb Ni Sb Tb Ni Sb Tb Ni Sb Tb Ni Sb Tb Ni Sb Tb Ni Sb Tb Ni Sb Tb Ni Sb Tb Ni Sb Tb Ni Sb Tb Ni Sb Tb Ni Sb Tb Ni Sb Tb Ni Sb Tb Ni Sb Tb Ni Sb Tb Ni Sb Tb Ni Sb Tb Ni Sb Tb Ni Sb Ca F F Ca F F Ca F F Ca F F Ca F F Ca F F Ca F F Ca F F Ca F F Ca F F Ca F F Ca F F Ca F F Ca F F Ca F F Ca F F Ca F F Ca F F Ca F F Ca F F Ca F F Ca F F Ca F F Ca F F Ca F F Ca F F Ca F F Ca F F Ca F F Ca F F Ca F F Ca F F Ca F F Ca F F Ca F F Ca F F Ca F F Ca F F Ca F F Ca F F", "substrate_atoms": 90, "positions_from_the_learned_potential_A": [[-2.24, 9.52, 6.8], [-4.47, 7.83, 6.99], [-2.23, 6.38, 6.74], [-4.47, 6.31, 9.04], [-2.23, 11.03, 9.04], [-4.47, 9.49, 9.02], [-2.23, 9.47, 11.27], [-4.47, 7.89, 11.27], [-2.23, 6.32, 11.27], [-4.47, 6.32, 13.5], [-6.7, 4.74, 13.5], [-4.47, 9.47, 13.5], [-2.23, 9.47, 15.73], [-4.47, 7.89, 15.73], [-2.23, 6.32, 15.73], [-4.47, 6.32, 17.97], [-6.7, 4.74, 17.97], [-4.47, 9.47, 17.97], [-2.23, 9.47, 20.2], [-4.47, 7.89, 20.2], [-2.23, 6.32, 20.2], [-4.47, 6.3, 22.45], [-6.7, 4.74, 22.41], [-4.47, 9.46, 22.41], [-2.23, 9.46, 24.62], [-4.46, 7.85, 24.67], [-2.23, 6.35, 24.72], [-4.51, 6.28, 27.0], [-2.27, 10.95, 26.66], [-4.47, 9.5, 26.88], [2.23, 3.2, 6.8], [-0.0, 1.51, 6.99], [-6.7, 6.38, 6.74], [-4.47, 12.63, 9.04], [2.23, 4.71, 9.04], [-0.0, 3.17, 9.02], [-6.7, 9.47, 11.27], [0.0, 1.58, 11.27], [-6.7, 6.32, 11.27], [0.0, 0.0, 13.5], [2.23, 4.74, 13.5], [0.0, 3.16, 13.5], [2.23, 3.16, 15.73], [0.0, 1.58, 15.73], [-6.7, 6.32, 15.73], [0.0, 0.0, 17.97], [2.23, 4.74, 17.97], [0.0, 3.16, 17.97], [-6.7, 9.47, 20.2], [0.0, 1.58, 20.2], [-6.7, 6.32, 20.2], [-8.92, 6.31, 22.43], [2.24, 4.75, 22.4], [-0.0, 3.15, 22.41], [-6.69, 9.46, 24.61], [-0.01, 1.55, 24.69], [-6.73, 6.35, 24.73], [-0.1, 0.16, 27.16], [2.27, 4.63, 26.59], [0.02, 3.31, 26.87], [-2.24, 3.2, 6.8], [-0.0, 7.83, 6.99], [2.23, 6.38, 6.74], [0.0, 6.31, 9.04], [-2.23, 4.71, 9.04], [-4.47, 3.17, 9.02], [-2.23, 3.16, 11.27], [0.0, 7.89, 11.27], [2.23, 6.32, 11.27], [0.0, 6.32, 13.5], [-2.23, 4.74, 13.5], [-0.0, 9.47, 13.5], [-2.23, 3.16, 15.73], [0.0, 7.89, 15.73], [2.23, 6.32, 15.73], [0.0, 6.32, 17.97], [-2.23, 4.74, 17.97], [-0.0, 9.47, 17.97], [-2.23, 3.16, 20.2], [0.0, 7.89, 20.2], [2.23, 6.32, 20.2], [-0.01, 6.31, 22.44], [-2.23, 4.74, 22.41], [-0.0, 9.46, 22.41], [-2.23, 3.17, 24.63], [0.01, 7.88, 24.66], [2.26, 6.34, 24.64], [0.14, 6.43, 26.99], [-2.22, 4.68, 26.7], [-4.47, 3.21, 26.91], [-1.65, 7.95, 46.84], [-1.71, 5.63, 47.02], [-3.81, 7.12, 47.02], [-5.0, 7.95, 45.19], [-2.78, 8.75, 45.08], [-0.53, 7.16, 45.08], [-1.66, 7.95, 43.18], [-1.66, 5.59, 43.21], [-3.88, 7.16, 43.21], [-5.01, 7.95, 41.3], [-2.78, 8.75, 41.3], [-0.53, 7.16, 41.3], [-1.66, 7.95, 39.39], [-1.66, 5.59, 39.39], [-3.88, 7.16, 39.39], [-5.01, 7.95, 37.49], [-2.78, 8.75, 37.49], [-0.53, 7.16, 37.49], [-1.66, 7.95, 35.58], [-1.66, 5.59, 35.58], [-3.88, 7.16, 35.58], [-5.03, 7.93, 33.74], [-2.79, 8.78, 33.62], [-0.54, 7.16, 33.66], [-1.69, 8.0, 31.84], [-1.63, 5.68, 31.72], [-3.94, 7.14, 31.73], [-4.83, 8.26, 29.94], [-2.66, 8.72, 29.93], [-0.07, 6.62, 29.29], [2.81, 4.79, 46.84], [-6.18, 8.79, 47.02], [0.65, 3.96, 47.02], [-0.54, 4.79, 45.19], [1.68, 5.59, 45.08], [-4.99, 10.31, 45.08], [2.81, 4.79, 43.18], [-6.12, 8.74, 43.21], [0.58, 4.0, 43.21], [-0.54, 4.79, 41.3], [1.69, 5.59, 41.3], [-5.0, 10.32, 41.3], [2.81, 4.79, 39.39], [-6.13, 8.75, 39.39], [0.58, 4.0, 39.39], [-0.54, 4.79, 37.49], [1.69, 5.59, 37.49], [-5.0, 10.32, 37.49], [2.81, 4.79, 35.58], [-6.13, 8.75, 35.58], [0.58, 4.0, 35.58], [-0.52, 4.81, 33.72], [1.7, 5.57, 33.67], [-4.99, 10.28, 33.62], [2.87, 4.77, 31.83], [-6.25, 8.65, 31.61], [0.66, 4.14, 31.61], [-0.76, 4.59, 29.92], [2.31, 6.71, 28.11], [-4.93, 10.46, 29.99], [-3.88, 4.79, 46.84], [0.52, 8.79, 47.02], [-1.58, 10.27, 47.02], [-2.77, 11.11, 45.19], [-5.01, 5.59, 45.08], [-2.76, 4.0, 45.08], [-3.89, 4.79, 43.18], [0.58, 8.74, 43.21], [-1.65, 10.32, 43.21], [-2.77, 11.11, 41.3], [-5.01, 5.59, 41.3], [-2.77, 4.0, 41.3], [-3.89, 4.79, 39.39], [0.57, 8.75, 39.39], [-1.65, 10.32, 39.39], [-2.77, 11.11, 37.49], [-5.01, 5.59, 37.49], [-2.77, 4.0, 37.49], [-3.89, 4.79, 35.58], [0.57, 8.75, 35.58], [-1.65, 10.32, 35.58], [-2.76, 11.15, 33.73], [-5.01, 5.6, 33.68], [-2.75, 3.99, 33.62], [-3.85, 4.81, 31.85], [0.5, 8.68, 31.69], [-1.55, 10.44, 31.67], [-2.69, 11.0, 29.77], [-5.17, 6.16, 29.18], [-2.92, 4.11, 29.93], [0.58, 1.64, 46.84], [-3.95, 11.94, 47.02], [2.88, 7.12, 47.02], [1.7, 7.95, 45.19], [-0.55, 2.43, 45.08], [-7.22, 7.16, 45.08], [0.58, 1.64, 43.18], [-3.89, 11.9, 43.21], [2.82, 7.16, 43.21], [1.69, 7.95, 41.3], [-0.55, 2.43, 41.3], [-7.23, 7.16, 41.3], [0.58, 1.64, 39.39], [-3.89, 11.9, 39.39], [2.81, 7.16, 39.39], [1.69, 7.95, 37.49], [-0.55, 2.43, 37.49], [-7.23, 7.16, 37.49], [0.58, 1.64, 35.58], [-3.89, 11.9, 35.58], [2.81, 7.16, 35.58], [1.67, 7.92, 33.71], [-0.58, 2.43, 33.53], [-7.25, 7.2, 33.65], [0.48, 1.58, 31.73], [-3.78, 11.96, 31.75], [2.62, 6.99, 31.58], [1.61, 8.16, 29.78], [-0.73, 2.41, 30.05], [-7.99, 6.64, 29.08]], "relaxed_positions_A": [[-2.24, 9.52, 6.8], [-4.47, 7.83, 6.99], [-2.23, 6.38, 6.74], [-4.47, 6.31, 9.04], [-2.23, 11.03, 9.04], [-4.47, 9.49, 9.02], [-2.23, 9.47, 11.27], [-4.47, 7.89, 11.27], [-2.23, 6.32, 11.27], [-4.47, 6.32, 13.5], [-6.7, 4.74, 13.5], [-4.47, 9.47, 13.5], [-2.23, 9.47, 15.73], [-4.47, 7.89, 15.73], [-2.23, 6.32, 15.73], [-4.47, 6.32, 17.97], [-6.7, 4.74, 17.97], [-4.47, 9.47, 17.97], [-2.23, 9.47, 20.2], [-4.47, 7.89, 20.2], [-2.23, 6.32, 20.2], [-4.47, 6.31, 22.45], [-6.7, 4.74, 22.41], [-4.47, 9.47, 22.42], [-2.24, 9.47, 24.64], [-4.47, 7.84, 24.67], [-2.22, 6.35, 24.72], [-4.5, 6.23, 26.93], [-2.28, 10.96, 26.66], [-4.49, 9.47, 26.88], [2.23, 3.2, 6.8], [-0.0, 1.51, 6.99], [-6.7, 6.38, 6.74], [-4.47, 12.63, 9.04], [2.23, 4.71, 9.04], [-0.0, 3.17, 9.02], [-6.7, 9.47, 11.27], [0.0, 1.58, 11.27], [-6.7, 6.32, 11.27], [0.0, 0.0, 13.5], [2.23, 4.74, 13.5], [0.0, 3.16, 13.5], [2.23, 3.16, 15.73], [0.0, 1.58, 15.73], [-6.7, 6.32, 15.73], [0.0, 0.0, 17.97], [2.23, 4.74, 17.97], [0.0, 3.16, 17.97], [-6.7, 9.47, 20.2], [0.0, 1.58, 20.2], [-6.7, 6.32, 20.2], [-8.92, 6.32, 22.44], [2.24, 4.76, 22.4], [-0.0, 3.16, 22.42], [-6.7, 9.47, 24.62], [-0.01, 1.53, 24.69], [-6.74, 6.35, 24.73], [-0.12, 0.12, 27.12], [2.26, 4.65, 26.61], [0.02, 3.27, 26.92], [-2.24, 3.2, 6.8], [-0.0, 7.83, 6.99], [2.23, 6.38, 6.74], [0.0, 6.31, 9.04], [-2.23, 4.71, 9.04], [-4.47, 3.17, 9.02], [-2.23, 3.16, 11.27], [0.0, 7.89, 11.27], [2.23, 6.32, 11.27], [0.0, 6.32, 13.5], [-2.23, 4.74, 13.5], [0.0, 9.47, 13.5], [-2.23, 3.16, 15.73], [0.0, 7.89, 15.73], [2.23, 6.32, 15.73], [0.0, 6.32, 17.97], [-2.23, 4.74, 17.97], [0.0, 9.47, 17.97], [-2.23, 3.16, 20.2], [0.0, 7.89, 20.2], [2.23, 6.32, 20.2], [-0.0, 6.32, 22.44], [-2.23, 4.75, 22.42], [0.0, 9.47, 22.43], [-2.23, 3.17, 24.65], [0.0, 7.86, 24.66], [2.26, 6.33, 24.65], [0.13, 6.39, 26.93], [-2.21, 4.71, 26.71], [-4.47, 3.18, 26.9], [-1.62, 7.9, 46.7], [-1.69, 5.58, 46.88], [-3.79, 7.07, 46.88], [-4.98, 7.9, 45.05], [-2.75, 8.7, 44.94], [-0.5, 7.11, 44.94], [-1.63, 7.9, 43.03], [-1.63, 5.54, 43.07], [-3.85, 7.11, 43.07], [-4.98, 7.91, 41.16], [-2.75, 8.7, 41.15], [-0.51, 7.11, 41.15], [-1.63, 7.91, 39.25], [-1.63, 5.54, 39.25], [-3.86, 7.11, 39.25], [-4.98, 7.91, 37.34], [-2.75, 8.7, 37.34], [-0.51, 7.11, 37.34], [-1.63, 7.91, 35.44], [-1.63, 5.54, 35.44], [-3.86, 7.11, 35.44], [-5.02, 7.89, 33.55], [-2.74, 8.72, 33.51], [-0.5, 7.12, 33.56], [-1.65, 7.94, 31.67], [-1.65, 5.64, 31.67], [-3.94, 7.11, 31.65], [-4.86, 8.22, 29.81], [-2.69, 8.69, 29.9], [-0.14, 6.69, 29.32], [2.84, 4.75, 46.7], [-6.15, 8.74, 46.88], [0.68, 3.91, 46.88], [-0.51, 4.75, 45.05], [1.71, 5.55, 44.94], [-4.96, 10.27, 44.94], [2.84, 4.75, 43.03], [-6.09, 8.7, 43.07], [0.61, 3.95, 43.07], [-0.51, 4.75, 41.16], [1.72, 5.54, 41.15], [-4.97, 10.27, 41.15], [2.84, 4.75, 39.25], [-6.1, 8.7, 39.25], [0.61, 3.95, 39.25], [-0.51, 4.75, 37.34], [1.72, 5.54, 37.34], [-4.97, 10.27, 37.34], [2.84, 4.75, 35.44], [-6.1, 8.7, 35.44], [0.61, 3.95, 35.44], [-0.49, 4.75, 33.52], [1.72, 5.53, 33.61], [-4.98, 10.22, 33.54], [2.88, 4.74, 31.71], [-6.26, 8.61, 31.55], [0.68, 4.18, 31.52], [-0.76, 4.62, 29.79], [2.31, 6.63, 28.21], [-4.87, 10.4, 29.99], [-3.86, 4.75, 46.7], [0.55, 8.74, 46.88], [-1.55, 10.23, 46.88], [-2.74, 11.06, 45.05], [-4.99, 5.55, 44.94], [-2.73, 3.95, 44.94], [-3.86, 4.75, 43.03], [0.6, 8.7, 43.07], [-1.62, 10.27, 43.07], [-2.75, 11.06, 41.16], [-4.98, 5.54, 41.15], [-2.74, 3.95, 41.15], [-3.86, 4.75, 39.25], [0.6, 8.7, 39.25], [-1.62, 10.27, 39.25], [-2.75, 11.06, 37.34], [-4.98, 5.54, 37.34], [-2.74, 3.95, 37.34], [-3.86, 4.75, 35.44], [0.6, 8.7, 35.44], [-1.62, 10.27, 35.44], [-2.74, 11.09, 33.54], [-4.99, 5.55, 33.59], [-2.74, 3.95, 33.52], [-3.87, 4.81, 31.7], [0.5, 8.71, 31.6], [-1.57, 10.44, 31.57], [-2.67, 10.95, 29.58], [-5.21, 6.1, 29.18], [-2.93, 4.19, 29.82], [0.61, 1.59, 46.7], [-3.92, 11.9, 46.88], [2.91, 7.07, 46.88], [1.72, 7.9, 45.05], [-0.52, 2.39, 44.94], [-7.2, 7.11, 44.94], [0.61, 1.59, 43.03], [-3.86, 11.85, 43.07], [2.85, 7.11, 43.07], [1.72, 7.91, 41.16], [-0.52, 2.38, 41.15], [-7.21, 7.11, 41.15], [0.6, 1.59, 39.25], [-3.87, 11.86, 39.25], [2.84, 7.11, 39.25], [1.72, 7.91, 37.34], [-0.52, 2.38, 37.34], [-7.21, 7.11, 37.34], [0.6, 1.59, 35.44], [-3.87, 11.86, 35.44], [2.84, 7.11, 35.44], [1.71, 7.89, 33.49], [-0.52, 2.37, 33.43], [-7.21, 7.14, 33.57], [0.5, 1.49, 31.51], [-3.85, 11.91, 31.77], [2.6, 6.95, 31.54], [1.57, 8.23, 29.59], [-0.87, 2.51, 30.18], [-8.09, 6.64, 29.22]], "largest_force_eV_per_A": 0.026}, "notes_on_the_results": {"warnings": ["The joined cell has rearranged, moving an atom of F in CaF₂ by 2.0 Å, and another search could end elsewhere.", "The crystals have begun to react or mix, and the values include that. These atoms have lost at least half of their shortest bonds to their own crystal, and are bonded to the other: 1 F of CaF₂ (from Ca to Tb)."]}, "run_times": ["structure search with the learned potential PET-MAD and D3 (210 atoms): 1,094 s on 16 vCPUs (AMD EPYC).", "r²SCAN+rVV10 potentials and edges of a bulk crystal in our DFT code, 2 runs (3 atoms): 6 to 9 s each on 16 vCPUs (AMD EPYC, Intel Xeon).", "HSE06 band edges of a bulk crystal in our DFT code (3 atoms): 18 s on 16 vCPUs (AMD EPYC).", "HSE06 band edges of a bulk crystal in our DFT code (3 atoms): 5 s on 16 vCPUs (Intel Xeon).", "r²SCAN+rVV10 relaxation of a slab in our DFT code (210 atoms): 4,840 s on 16 vCPUs (Intel Xeon).", "r²SCAN+rVV10 relaxation of a slab in our DFT code, 3 runs (90 to 210 atoms): 64 to 929 s each on 16 vCPUs (Intel Xeon).", "r²SCAN+rVV10 single point of a slab in our DFT code, 3 runs (90 to 210 atoms): 104 to 437 s each on 16 vCPUs (Intel Xeon)."]}